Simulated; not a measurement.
{"property": "local vibrational modes of a defect", "host": "4H-SiC", "formula": "SiC", "defect": "Ti on a site of Si paired with an interstitial C", "symbol": "Ti_Si–C_i", "charge": "+2", "space_group_of_the_host": "P6_3mc", "series": ["Local modes of an interstitial C paired with another defect, in 4H-SiC", "Local modes of Ti_Si–C_i in 4H-SiC, by charge", "Local modes of Ti_Si–C_i(+2) across hosts"], "method": "Every value is calculated by DFT, and not measured, in the plane-wave PAW program VASP 6.6.1, and is in the meta-GGA r²SCAN unless it's under another method's name. The cell has 96 sites, on the lattice of r²SCAN in our DFT code, with one mean-value k-point, a cutoff of 500 eV and the PAW files C_GW_new, Si and Ti_sv_GW. Its charge has a uniform background, and its forces no correction for that. Each run began with a rough one in PBEsol, from neutral atoms, whose mismatch in charge can set off a BRMIX warning there. The form and spin that it starts from were the lowest at this charge in HSE06, in a search of many sites, shapes and spins in our DFT code, on an earlier build, in which this charge is stable for some Fermi levels. That leaves out states whose carrier spreads into the host's bands. Such a search misses a lower form in about 4% of cases. r²SCAN relaxed that start, and moved the light atom (C#1) by ±0.02 Å along three axes. The other force constants began as the perfect supercell's in r²SCAN, with guessed springs for new bonds. Those that a local mode needs were then calculated, by further moves along it, until at least 95% of it lay along calculated moves. That analysis is by our own code. To compare methods, the screened hybrid HSE06 and the GGAs PBEsol and RPBE were each set to relax the defect in that cell, and to move it there along the highest of those modes, up to three (only the highest of a degenerate set), allowing for a small change in their shape. All keep that one lattice. Each method's own would change its values. There is no dispersion term, spin–orbit coupling, temperature or zero-point expansion of the lattice.", "lab_check": "For modes of heavier atoms, r²SCAN passed a check against 45 measured lines in semiconductors, with none in an oxide. It found no mode for one. Its harmonic values of the rest were 2.0% off on average and 9% at worst, and its changes between defects in one host were 8% off, with the right sign in 269 of the 270 that were over 3%. HSE06 was about 2% off, and PBEsol and RPBE 3 to 4% too low. Over both H and heavier atoms, 45 isotope shifts were 4.6% off. Most of the measured lines were read in abstracts, reviews and tables, and no mode in a gap of the host's bands was among them.", "known_error": "In 95 defects in oxides, nitrides and other crystals with wide gaps, a cell of about twice this size changed local modes by 0.5% on average and 2.6% at most, but for one that relaxed otherwise. A 2×2×2 k-mesh changed those of about 120 defects by 0.2% on average and 3% at most. Harder PAW files at 950 eV changed 115 defects' modes by 0.5% on average and 7% at most. Moving every atom changed three defects' by at most 0.2%. A mode near a band's edge can count as local in one cell and not in another, and one can be missed if it's weakly localised, above all in a gap, or if it lies mostly on a displaced neighbour. Under 1,000 cm⁻¹ HSE06's values, which come from its forces, are now and then rough. ", "definitions": "A local mode here lies outside the perfect crystal's phonon bands (over 1% above their top, or in a gap and 2.5% clear of them), and has at least 30% of its kinetic energy on the light atoms and their neighbours. The defect's other atoms may have modes of their own, which are given apart, and only where they were calculated and lie over 2% above the bands. The point group is that of the atoms within about 3 Å of the defect, to 0.05 Å. Modes that it makes degenerate are given as one, at their mean, since the cell's shape and its k-points can split them, and can lower the point group too. Wavenumbers are harmonic unless they're called anharmonic, and are for each element's commonest isotope. Whether a mode shows in infrared absorption or Raman scattering isn't calculated. A light atom's force constants and own wavenumbers are with every other atom held, along its three principal axes, and aren't lines of a spectrum. Its quartiles are those of the wavenumbers among which its kinetic energy along that axis is shared once all atoms move. Inside the host's bands these are rough, since they rest mostly on the perfect crystal's force constants, and are no sharp lines. A small v is a vacancy.", "notes": ["HSE06 has no value for a mode that may mix strongly with others in that method, or that it found unstable."], "structure_in_r²SCAN": {"shape": "One Ti lies 0.73 Å from a 4-fold site of Si, with 6 C at 1.98 to 2.77 Å and 3 Si at 2.62 to 2.64 Å. One C lies 0.86 Å from a 4-fold site of C, with 1 C at 1.27 Å, 1 Si at 1.88 Å and 1 Ti at 2.12 Å. Those two atoms are 2.12 Å apart. Of the host's other atoms, these have drawn apart: Si–C from 1.89 to 2.56 Å.", "point_group": "Cs", "atoms_Å": {"C#1": "0.000 0.000 0.000", "C#2": "-0.922 -0.530 0.699", "Si#3": "1.247 0.721 1.209", "Ti#4": "-0.520 -0.298 -2.035", "C#5": "-0.547 -0.316 -4.311", "C#6": "-0.554 1.677 -1.980"}, "largest_force_left_eV/Å": 0.008}, "electrons_in_r²SCAN": {"net_spin_μB": 0, "least_gap_within_one_spin_at_the_k_point_eV": 1.93, "energies_of_other_net_spins_above_it_unrelaxed_eV": {"2 μB": 1.97}}, "top_of_the_host's_phonon_bands_in_r²SCAN": "956 cm⁻¹, from the force constants of a perfect cell of 160 sites. Those lack the long-range field of the longest longitudinal optical waves, which may lie higher, or in a gap. Without that field a gap among the optical bands can also close, and a mode in it then isn't listed.", "local_modes": [{"r²SCAN_wavenumber_cm⁻¹": 1704, "degeneracy": 1, "lies": "78% above the host's phonon bands", "motion": "It mainly stretches C#2–C#1.", "shares_of_its_kinetic_energy": {"C#2": 0.53, "C#1": 0.47}, "moves_for_a_longest_of_1": {"C#1": "0.71 0.41 -0.48", "C#2": "-0.73 -0.42 0.54"}, "changes_of_bonds_with_those_moves": {"C#1–C#2": 1.94, "C#1–Si#3": -0.32, "C#1–Ti#4": -0.23}, "direction_of_C#1's_move": "60° from the c axis", "isotopes_in_r²SCAN": [{"change": "¹³C in place of ¹²C at C#1", "wavenumber_cm⁻¹": 1673, "shift_cm⁻¹": -31.2}, {"change": "¹³C in place of ¹²C at C#2", "wavenumber_cm⁻¹": 1669, "shift_cm⁻¹": -34.9}], "by_method_cm⁻¹": {"r²SCAN": 1704, "HSE06": 1754, "PBEsol": 1637, "RPBE": 1643}, "methods'_range_as_%_of_their_mean": 7.0}, {"r²SCAN_wavenumber_cm⁻¹": 657, "degeneracy": 1, "lies": "in the gap between the host's phonon bands, from 627 to 740 cm⁻¹", "motion": "It mainly stretches Si#3–C#1.", "shares_of_its_kinetic_energy": {"C#1": 0.4, "Si#3": 0.21, "C#5": 0.1, "C#6": 0.06, "C#2": 0.03}, "moves_for_a_longest_of_1": {"C#1": "-0.60 -0.36 -0.71", "C#2": "-0.26 -0.11 -0.01", "Si#3": "0.35 0.22 0.22", "Ti#4": "-0.03 -0.05 0.06", "C#5": "-0.06 -0.11 -0.47", "C#6": "-0.01 0.28 -0.27"}, "changes_of_bonds_with_those_moves": {"C#1–Si#3": 1.46, "C#1–Ti#4": -0.92}, "direction_of_C#1's_move": "45° from the c axis", "isotopes_in_r²SCAN": [{"change": "¹³C in place of ¹²C at C#1", "wavenumber_cm⁻¹": 648, "shift_cm⁻¹": -8.5}, {"change": "³⁰Si in place of ²⁸Si at Si#3", "wavenumber_cm⁻¹": 653, "shift_cm⁻¹": -4.4}], "by_method_cm⁻¹": {"r²SCAN": 657, "PBEsol": 649, "RPBE": 657}, "methods'_range_as_%_of_their_mean": 1.2}], "light_atoms_in_r²SCAN": [{"atom": "C#1", "neighbours_Å": {"C#2": 1.273, "Si#3": 1.88, "Ti#4": 2.121}, "principal_axes": [{"axis": "-0.76 -0.44 0.48", "force_constant_eV/Å²": 64.1, "own_wavenumber_cm⁻¹": 1205, "quartiles_cm⁻¹": [310, 660, 1700]}, {"axis": "0.42 0.22 0.88", "force_constant_eV/Å²": 15.1, "own_wavenumber_cm⁻¹": 585, "quartiles_cm⁻¹": [390, 660, 660]}, {"axis": "-0.49 0.87 0.02", "force_constant_eV/Å²": 7.89, "own_wavenumber_cm⁻¹": 423, "quartiles_cm⁻¹": [410, 430, 440]}]}], "bonds_by_method_Å": {"C#1–C#2": {"r²SCAN": 1.273, "HSE06": 1.266, "PBEsol": 1.288, "RPBE": 1.288}}, "host_crystal": {"primitive_cell_Å": ["3.0779 0.0000 0.0000", "-1.5390 2.6655 0.0000", "0.0000 0.0000 10.0772"], "supercell_matrices": {"96 sites": [[4, 2, 0], [-2, 2, 0], [1, 2, 1]]}}, "run_times": ["r²SCAN relaxation, force constants and local modes, in VASP, in the small cell (97 atoms): 1,846 s on 16 vCPUs (AMD EPYC).", "HSE06 relaxation and displacements, in VASP, in the small cell (97 atoms): 1,188 s on 32 vCPUs (Intel Xeon).", "PBEsol relaxation and displacements, in VASP, in the small cell (97 atoms): 211 s on 16 vCPUs (Intel Xeon).", "RPBE relaxation and displacements, in VASP, in the small cell (97 atoms): 210 s on 16 vCPUs (Intel Xeon).", "r²SCAN single point at another spin, in VASP, in the small cell (97 atoms): 115 s on 16 vCPUs (AMD EPYC)."]}